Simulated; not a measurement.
{"series": "Adsorption of the hydrides of C, N, O and F on 4H-SiC(0001), with one OH on each top Si atom, beyond DFT", "what_changes": "the element", "about": "These values are gathered from the members' own records, and the series may have further members that aren't given here. A pair of members is compared in the methods that have both. The methods disagree on it if two put it in opposite orders, each by more than any stated margin, and it's otherwise too close to tell if one is within that margin. Signs are counted likewise. A percentage is null where the mean size is within the margin. Agreement between methods doesn't show that they're right.", "quantities": [{"quantity": "adsorption energy, in eV", "methods_and_checks": ["Plane-wave PAW DFT, with one adsorbate in a periodic slab's cell. A learned potential proposed the poses, r²SCAN+rVV10 relaxed the best, and the other functionals took its lowest structure, which they relaxed again on metals and left as it was elsewhere, so another form may be lower in them. Each value is for the lowest structure found in which the adsorbate stays whole, counted from the clean slab and the free adsorbate, and is negative for binding. A member that reacted in every start, or in effect in its lowest structure, is missing. Reactions weren't searched for and no barrier was calculated, so a member with no remark on a lower product may be only metastable too. Members can also differ in their cell, as each one's coverage shows, and unlike surfaces in their slab's thickness and in how fully they're ended. The methods beyond DFT are single points on r²SCAN+rVV10's structures. The RPA takes the whole slab and PBEsol's orbitals, and rSE adds renormalised single excitations. A CCSD(T)-corrected value is RPA+rSE's on the slab, or failing that r²SCAN+rVV10's, plus CCSD(T)'s difference from it on a capped cluster."], "members": [{"member": "NH3", "note": "1.0 per nm²; hydrogen-bonded; in r²SCAN+rVV10 its class is unchecked against measurements; in CCSD(T) its class is unchecked against measurements", "CCSD(T)-corrected": -0.39, "RPA+rSE": -0.42, "RPA": -0.32, "r²SCAN+rVV10": -0.46, "rev-vdW-DF2": -0.44, "RPBE-D3": -0.37, "HSE06-D3": -0.45, "ωB97M-V": -0.39}, {"member": "H2O", "note": "1.0 per nm²; hydrogen-bonded; in r²SCAN+rVV10 its class is unchecked against measurements; in CCSD(T) its class is unchecked against measurements", "CCSD(T)-corrected": -0.39, "RPA+rSE": -0.44, "RPA": -0.3, "r²SCAN+rVV10": -0.48, "rev-vdW-DF2": -0.43, "RPBE-D3": -0.33, "HSE06-D3": -0.44, "ωB97M-V": -0.4}, {"member": "HF", "note": "1.0 per nm²; hydrogen-bonded; in r²SCAN+rVV10 its class is unchecked against measurements; in CCSD(T) its class is unchecked against measurements", "CCSD(T)-corrected": -0.4, "RPA+rSE": -0.46, "RPA": -0.33, "r²SCAN+rVV10": -0.53, "rev-vdW-DF2": -0.48, "RPBE-D3": -0.36, "HSE06-D3": -0.47, "ωB97M-V": -0.43}], "agreement": {"margin": 0.05, "all methods": {"on_each_member's_sign": {"agree": 3, "disagree": 0}, "on_each_pair's_order": {"agree": 0, "disagree": 0, "too_close_to_tell": 3}}, "RPA+rSE against CCSD(T)-corrected": {"on_each_member's_sign": {"agree": 3, "disagree": 0}, "on_each_pair's_order": {"agree": 0, "disagree": 0, "too_close_to_tell": 3}, "mean_difference": -0.0467, "mean_absolute_difference_as_percent_of_the_mean_size": 11.9, "mean_absolute_difference_in_changes_between_members_as_percent_of_their_mean_size": null}, "RPA against CCSD(T)-corrected": {"on_each_member's_sign": {"agree": 3, "disagree": 0}, "on_each_pair's_order": {"agree": 0, "disagree": 0, "too_close_to_tell": 3}, "mean_difference": 0.0767, "mean_absolute_difference_as_percent_of_the_mean_size": 19.5, "mean_absolute_difference_in_changes_between_members_as_percent_of_their_mean_size": null}, "r²SCAN+rVV10 against CCSD(T)-corrected": {"on_each_member's_sign": {"agree": 3, "disagree": 0}, "on_each_pair's_order": {"agree": 0, "disagree": 0, "too_close_to_tell": 3}, "mean_difference": -0.0967, "mean_absolute_difference_as_percent_of_the_mean_size": 24.6, "mean_absolute_difference_in_changes_between_members_as_percent_of_their_mean_size": null}, "rev-vdW-DF2 against CCSD(T)-corrected": {"on_each_member's_sign": {"agree": 3, "disagree": 0}, "on_each_pair's_order": {"agree": 0, "disagree": 0, "too_close_to_tell": 3}, "mean_difference": -0.0567, "mean_absolute_difference_as_percent_of_the_mean_size": 14.4, "mean_absolute_difference_in_changes_between_members_as_percent_of_their_mean_size": null}, "RPBE-D3 against CCSD(T)-corrected": {"on_each_member's_sign": {"agree": 3, "disagree": 0}, "on_each_pair's_order": {"agree": 0, "disagree": 0, "too_close_to_tell": 3}, "mean_difference": 0.04, "mean_absolute_difference_as_percent_of_the_mean_size": 10.2, "mean_absolute_difference_in_changes_between_members_as_percent_of_their_mean_size": null}, "HSE06-D3 against CCSD(T)-corrected": {"on_each_member's_sign": {"agree": 3, "disagree": 0}, "on_each_pair's_order": {"agree": 0, "disagree": 0, "too_close_to_tell": 3}, "mean_difference": -0.06, "mean_absolute_difference_as_percent_of_the_mean_size": 15.3, "mean_absolute_difference_in_changes_between_members_as_percent_of_their_mean_size": null}, "ωB97M-V against CCSD(T)-corrected": {"on_each_member's_sign": {"agree": 3, "disagree": 0}, "on_each_pair's_order": {"agree": 0, "disagree": 0, "too_close_to_tell": 3}, "mean_difference": -0.0133, "mean_absolute_difference_as_percent_of_the_mean_size": 3.4, "mean_absolute_difference_in_changes_between_members_as_percent_of_their_mean_size": null}}}]}